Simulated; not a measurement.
{"series": "A film of polar (Pca2₁) Hf₀.₅Zr₀.₅O₂ (001), 8 cation planes thick, at the polar bulk's lattice, between CoAl(110) electrodes, polarised upwards, with one O moved from the film's outermost layer into the electrode", "what_changes": "the defect's depth, from the bottom", "about": "These values are gathered from the members' own records, and the series may have further members that aren't given here. A pair of members is compared in the methods that have both. The methods disagree on it if two put it in opposite orders, each by more than any stated margin, and it's otherwise too close to tell if one is within that margin. Signs are counted likewise. A percentage is null where the mean size is within the margin. Agreement between methods doesn't show that they're right.", "quantities": [{"quantity": "the energy to make the defect, in eV", "methods_and_checks": ["Each is a shorted, periodic stack at 0 K, relaxed in r²SCAN+rVV10 in VASP from one domain, with interfaces that the learned potential PET-MAD proposed. The other methods are single points on that structure. The electrodes are strained onto the film, by amounts and in cells that can differ between members. An alloy is one ordered arrangement. A stack with an electrode of pure Fe, Co or Ni has collinear spin, and any other has no spin, even if it's magnetic. A defect can trade electrons with the electrodes, and a charged one is then a sheet of charge, which can cost more than a dilute one would. Against measurements of which electrode takes more oxygen from Hf₀.₅Zr₀.₅O₂, three of four pairs are in the right order, which just misses our mark. TiN rightly comes before RuO₂, Mo and Pt, but W wrongly comes after Pt, by 0.3 eV (9%). Faces of nearly the same energy can have very different barriers, and the search can miss a lower one. Between HfO₂, Hf₀.₅Zr₀.₅O₂ and ZrO₂ on one electrode, beyond the usual shift between those films, 30% of the barriers differed by over 0.25 eV (14% of their mean), and the worst by 2.5 eV, which can reverse the change on switching. So such a difference may come from the face that was found, and not from the film or electrode."], "members": [{"member": "at the bottom face", "note": "There is one in 79 Å², and the emptied site is -1.2 Å above the bottom cation plane and the atom is -3.3 Å above the bottom cation plane. It has doubts on spin.", "r²SCAN+rVV10": 3.34, "PBEsol": 3.18, "LDA": 3.12, "RPBE": 3.31}, {"member": "at the top face", "note": "There is one in 79 Å², and the emptied site is 17.5 Å above the bottom cation plane and the atom is 21.0 Å above the bottom cation plane. It has doubts on spin.", "r²SCAN+rVV10": 2.93, "PBEsol": 2.67, "LDA": 2.52, "RPBE": 2.98}], "agreement": {"margin": 0.05, "all methods": {"on_each_member's_sign": {"agree": 2, "disagree": 0}, "on_each_pair's_order": {"agree": 1, "disagree": 0}}, "PBEsol against r²SCAN+rVV10": {"on_each_member's_sign": {"agree": 2, "disagree": 0}, "on_each_pair's_order": {"agree": 1, "disagree": 0}, "mean_difference": -0.21, "mean_absolute_difference_as_percent_of_the_mean_size": 6.7, "mean_absolute_difference_in_changes_between_members_as_percent_of_their_mean_size": 24.4}, "LDA against r²SCAN+rVV10": {"on_each_member's_sign": {"agree": 2, "disagree": 0}, "on_each_pair's_order": {"agree": 1, "disagree": 0}, "mean_difference": -0.315, "mean_absolute_difference_as_percent_of_the_mean_size": 10.0, "mean_absolute_difference_in_changes_between_members_as_percent_of_their_mean_size": 46.3}, "RPBE against r²SCAN+rVV10": {"on_each_member's_sign": {"agree": 2, "disagree": 0}, "on_each_pair's_order": {"agree": 1, "disagree": 0}, "mean_difference": 0.01, "mean_absolute_difference_as_percent_of_the_mean_size": 1.3, "mean_absolute_difference_in_changes_between_members_as_percent_of_their_mean_size": 19.5}}}]}